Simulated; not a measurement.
{"material": "I4/mmm MoSi₂(001) on R-3m NaInSe₂(10-14)", "family": "metals on semiconductors and insulators", "design": {"substrate": "NaInSe2", "film": "MoSi2", "fit": 1}, "method": "One abrupt interface between two stoichiometric slabs in vacuum, at 0 K, with the film strained to the substrate. Indices are on the axes of each space group's standard setting. Each crystal was relaxed beforehand in r²SCAN+rVV10 in VASP. The learned potential PET-MAD ranked its faces and endings, and with D3 chose the arrangement, and but for magnetic metals and some other magnets set the film's thinning and inner displacements and each slab's far face, which DFT holds as they are. r²SCAN+rVV10 in our DFT code (PAW, 480 eV, dipole correction) relaxed up to 6 Å on each side of the interface, and the same atoms of each slab alone, for up to three pairs of endings. The values are those of the pair with the highest work of separation less the cost of its two cuts, which is the potential's less what the bare slabs gain in DFT. Band edges are those of the unstrained bulk crystals in HSE06, plus any spin–orbit shift from r²SCAN in VASP, lined up by the atoms' potentials in each slab's middle, and followed to the interface along any field there.", "check_against_measurements": {"summary": "The barriers were compared with published measurements on 249 pairs, whatever face was measured and with a pair's two barriers related by its measured gap, and were 0.45 eV off for electrons and 0.53 for holes (root mean square), with the largest misses on wide gaps. Their differences between two substrates under one metal beat predicting none, though for electrons only narrowly without the gaps of over 5 eV, but those between two metals on one substrate didn't: they were 0.44 eV off against 0.38, though 70% of those measured at 0.2 eV or more had the right sign. The works were compared with those of 62 pairs, mostly from liquid drops on ceramics or glass and then raised by 28% (the median by which the solid metals' calculated surface energies exceed their liquids' measured surface tensions), and were 0.76 J/m² too high on average, most of all on nitrides, SiC and diamond, and their differences were worse than predicting none (1.04 against 0.54 J/m²). The dipole is unchecked. Where two metals' barriers were calculated to differ by 0.65 eV or more, the measured difference was typically a third of that, so a ranking of metals is the calculation's, and may not hold in real contacts. The 25 electron barriers that were calculated at 0.6 eV or less, with 1.5 eV or more for holes, were 0.5 eV too low on average. About a fifth of the library was added after this comparison: most of its magnets, ordered alloys and semimetals, every crystal of over 24 atoms, and those with Pr, Nd or a noble gas. Eleven electron barriers with those metals, seven of them Cr's, were then 0.77 eV off, or 0.43 without Cr on BN, which was 2.2 eV too low. Three more were stopped unfinished.", "properties": {"electron barrier": {"bar": "missed, with an error in a change of substrate of 0.63 eV, against a bar of 0.40 and 1.31 for predicting no change", "least_change_taken_as_resolved": "0.65 eV"}, "hole barrier": {"bar": "missed, with an error in a change of substrate of 0.80 eV, against a bar of 0.40 and 1.71 for predicting no change", "least_change_taken_as_resolved": "0.8 eV"}}, "failed": {"a barrier's change between two metals on one substrate": "an error of 0.44 eV, against a bar of 0.40 and 0.38 for predicting no change", "work of separation": "an error in a change of 1.04 J/m², against a bar of 0.45 and 0.54 for predicting no change"}}, "known_limit": "Against measurements of liquid metals on crystals with a gap, this method's works of separation did worse than predicting no change. They are those of ideal, clean faces, and can be many times the measured ones, above all on diamond, SiC and nitrides. Our DFT code often warns that a k-mesh, which is shifted off Γ, lacks the crystal's symmetry. For 107 bulk crystals with that warning, the HSE06 gaps were within 0.1 eV of VASP's. Its effect on the slabs is untested.", "warnings": ["Nothing tests how far the two crystals would react in time, or whether this interface could be grown. Other faces, endings or oxygen contents can give very different values."], "caution": "Some of these results are doubtful; see the notes after them.", "substrate": {"formula": "NaInSe2", "space_group": "R-3m", "lattice_lengths_A": [3.979, 3.979, 20.692], "face": "(10-14)", "cells_in_the_ending": 1, "outer_planes_before_relaxing": "NaInSe₂, NaInSe₂ at 3.0 Å", "on_the_relaxed_bare_face": "each element's outermost atom lies at a depth of 0.0 Å for Se, 0.2 Å for Na and 0.5 Å for In", "hse06_gap_eV": 1.78, "r2scan_rvv10_gap_without_spin_orbit_coupling_eV": 1.46, "spin_orbit_coupling_included": true, "bare_ionisation_energy_eV": 5.6, "bare_electron_affinity_eV": 3.82}, "film": {"formula": "MoSi2", "space_group": "I4/mmm", "lattice_lengths_A": [3.198, 3.198, 7.817], "face": "(001)", "cells_in_the_ending": 1, "outer_planes_before_relaxing": "Si, Mo at 1.3 Å, Si at 2.6 Å", "on_the_relaxed_bare_face": "each element's outermost atom lies at a depth of 0.0 Å for Si and 1.2 Å for Mo", "note": "The lattice lengths are the unstrained crystal's, and the bare levels the strained film's.", "bare_work_function_eV": 4.62}, "fit": "13 cells of MoSi₂(001) on 4 of NaInSe₂(10-14), with [2-30] along [4-40-1], in 131.9 Å² and 245 atoms; the film is strained by +1.7% and −2.4% in the plane and +0.5% along its normal", "values": {"electron_barrier_eV": 0.03, "hole_barrier_eV": 1.75, "work_of_separation_J_per_m2": 0.84, "shortest_distance_across_A": 2.4, "interface_dipole_eV": 0.77}, "standard_errors": {"electron_barrier_eV": 0.2, "hole_barrier_eV": 0.2, "interface_dipole_eV": 0.2}, "definitions": {"electron_barrier_eV": "The substrate's conduction edge less the Fermi level.", "hole_barrier_eV": "The Fermi level less the substrate's valence edge.", "work_of_separation_J_per_m2": "The energy to part the interface into two relaxed slabs, with the film still strained.", "shortest_distance_across_A": "The shortest distance between an atom of the substrate and one of the film.", "interface_dipole_eV": "How far joining raises the film's levels against the substrate's, from where a common vacuum level puts them.", "standard_errors": "Rough allowances for tied endings, a field in a slab, charge in r²SCAN's bands or a semimetal's gap on the k-mesh. They aren't statistical, and leave out the method's own error."}, "search": ["the learned potential PET-MAD, with D3's dispersion, relaxed 32 placings, and has a work of separation of 0.89 J/m² for this one", "NaInSe₂ ends, before relaxing and in one cell of its face, in NaInSe₂, NaInSe₂ at 3.0 Å", "MoSi₂ ends, before relaxing and in one cell of its face, in Si, Mo at 1.3 Å, Si at 2.6 Å"], "other_endings": [], "bonding": "shortest distance across 2.40 Å (Si–Se, the film's atom first); contacts within 1.17 times their covalent radii and 0.7 Å of both atoms' shortest: Si–Se 3.8 per nm² at 2.40–2.58 Å, Si–In 2.3 per nm² at 2.62–2.71 Å, Si–Na 3.0 per nm² at 2.99–3.14 Å", "structure": {"cell_A": [[7.959, 8.288, 0.0], [-7.959, 8.288, 0.0], [0.0, 0.0, 48.0]], "symbols": "Se Na In Se Se Na In Se Se Na In Se Se Na In Se Se Na In Se Se Na In Se Se Na In Se Se Na In Se Se Na In Se Se Na In Se Se Na In Se Se Na In Se Se Na In Se Se Na In Se Se Na In Se Se Na In Se Se Na In Se Se Na In Se Se Na In Se Se Na In Se Se Na In Se Se Na In Se Se Na In Se Se Na In Se Se Na In Se Se Na In Se Se Na In Se Se Na In Se Se Na In Se Se Na In Se Se Na In Se Se Na In Se Si Mo Si Si Mo Si Si Mo Si Si Mo Si Si Mo Si Si Mo Si Si Mo Si Si Mo Si Si Mo Si Si Mo Si Si Mo Si Si Mo Si Si Mo Si Si Mo Si Si Mo Si Si Mo Si Si Mo Si Si Mo Si Si Mo Si Si Mo Si Si Mo Si Si Mo Si Si Mo Si Si Mo Si Si Mo Si Si Mo Si Si Mo Si Si Mo Si Si Mo Si Si Mo Si Si Mo Si Si Mo Si Si Mo Si Si Mo Si Si Mo Si Si Mo Si Si Mo Si Si Mo Si Si Mo Si", "substrate_atoms": 128, "positions_from_the_learned_potential_A": [[3.99, 5.41, 7.41], [-1.98, 11.42, 7.62], [5.97, 7.16, 7.91], [-0.0, 9.11, 7.74], [5.97, 7.31, 10.56], [3.98, 5.08, 10.44], [-3.98, 9.25, 10.5], [-1.99, 11.15, 10.61], [-3.98, 9.24, 13.29], [5.97, 7.02, 13.39], [-1.99, 11.17, 13.39], [-0.0, 13.09, 13.49], [-1.99, 11.15, 16.16], [-3.98, 8.93, 16.26], [3.98, 4.79, 16.26], [5.97, 6.71, 16.36], [3.98, 4.78, 19.03], [-1.99, 10.84, 19.13], [5.97, 6.7, 19.13], [-0.0, 8.62, 19.22], [5.97, 6.69, 21.89], [3.98, 4.47, 21.99], [-3.98, 8.61, 21.99], [-1.99, 10.53, 22.09], [-3.98, 8.58, 24.72], [6.01, 6.44, 24.95], [-2.01, 10.52, 24.84], [0.07, 12.45, 25.14], [-2.0, 10.38, 27.5], [-4.07, 8.18, 27.67], [-3.97, 12.29, 27.77], [6.08, 6.61, 28.02], [0.01, 5.41, 7.41], [2.0, 3.14, 7.62], [1.99, 7.16, 7.91], [-3.98, 9.11, 7.74], [1.99, 7.31, 10.56], [0.0, 5.08, 10.44], [0.0, 0.97, 10.5], [1.99, 2.87, 10.61], [0.0, 0.95, 13.29], [1.99, 7.02, 13.39], [1.99, 2.88, 13.39], [3.98, 4.8, 13.49], [1.99, 2.87, 16.16], [0.0, 0.64, 16.26], [0.0, 4.79, 16.26], [1.99, 6.71, 16.36], [0.0, 4.78, 19.03], [1.99, 2.56, 19.13], [1.99, 6.7, 19.13], [-3.98, 8.62, 19.22], [1.99, 6.69, 21.89], [0.0, 4.47, 21.99], [0.0, 0.32, 21.99], [1.99, 2.25, 22.09], [-0.01, 0.32, 24.76], [1.93, 6.38, 24.9], [2.01, 2.27, 24.8], [4.0, 4.31, 25.08], [-5.91, 10.4, 27.45], [-7.76, 8.37, 27.68], [0.07, 4.02, 27.85], [1.63, 6.19, 28.09], [0.01, 13.7, 7.41], [2.0, 11.42, 7.62], [-5.96, 7.16, 7.91], [3.98, 9.11, 7.74], [-5.97, 7.31, 10.56], [0.0, 13.37, 10.44], [0.0, 9.25, 10.5], [1.99, 11.15, 10.61], [0.0, 9.24, 13.29], [-5.97, 7.02, 13.39], [1.99, 11.17, 13.39], [-3.98, 4.8, 13.49], [1.99, 11.15, 16.16], [0.0, 8.93, 16.26], [0.0, 13.08, 16.26], [-5.97, 6.71, 16.36], [0.0, 13.06, 19.03], [1.99, 10.84, 19.13], [-5.97, 6.7, 19.13], [3.98, 8.62, 19.22], [-5.97, 6.69, 21.89], [-0.0, 12.75, 21.99], [0.0, 8.61, 21.99], [1.99, 10.53, 22.09], [0.03, 8.61, 24.77], [-5.96, 6.37, 24.82], [1.98, 10.5, 24.75], [3.98, 12.39, 24.92], [2.15, 10.39, 28.01], [-0.15, 8.31, 27.69], [-0.22, 12.48, 27.84], [2.06, 14.1, 28.03], [-3.97, 5.41, 7.41], [-1.98, 3.14, 7.62], [-1.98, 7.16, 7.91], [-0.0, 0.83, 7.74], [-1.99, 7.31, 10.56], [-3.98, 5.08, 10.44], [3.98, 9.25, 10.5], [-1.99, 2.87, 10.61], [3.98, 9.24, 13.29], [-1.99, 7.02, 13.39], [-1.99, 2.88, 13.39], [-0.0, 4.8, 13.49], [-1.99, 2.87, 16.16], [3.98, 8.93, 16.26], [-3.98, 4.79, 16.26], [-1.99, 6.71, 16.36], [-3.98, 4.78, 19.03], [-1.99, 2.56, 19.13], [-1.99, 6.7, 19.13], [-0.0, 0.34, 19.22], [-1.99, 6.69, 21.89], [-3.98, 4.47, 21.99], [3.98, 8.61, 21.99], [-1.99, 2.25, 22.09], [3.99, 8.65, 24.82], [-2.01, 6.38, 24.83], [-1.95, 2.22, 24.72], [-0.09, 4.16, 25.09], [-1.96, 2.21, 27.94], [3.87, 8.23, 27.67], [3.98, 12.31, 27.55], [-2.18, 5.98, 27.97], [-0.12, 9.59, 40.59], [1.72, 8.31, 39.34], [-0.12, 9.59, 38.09], [-1.96, 10.86, 36.78], [-0.12, 9.59, 35.51], [1.72, 8.32, 34.22], [-0.1, 9.6, 32.94], [1.73, 8.32, 31.68], [-0.08, 9.64, 30.46], [2.33, 13.41, 40.59], [4.17, 12.14, 39.34], [2.33, 13.41, 38.09], [0.49, 14.69, 36.78], [2.33, 13.41, 35.51], [4.17, 12.15, 34.2], [2.34, 13.44, 32.93], [4.16, 12.17, 31.57], [2.3, 13.52, 30.37], [-0.73, 12.77, 40.59], [1.11, 11.5, 39.34], [-0.73, 12.77, 38.09], [5.39, 5.76, 36.78], [-0.73, 12.78, 35.51], [1.11, 11.51, 34.22], [-0.73, 12.79, 32.95], [1.12, 11.54, 31.7], [-0.7, 12.77, 30.42], [-3.18, 8.95, 40.59], [-1.34, 7.67, 39.34], [-3.18, 8.95, 38.09], [-5.02, 10.23, 36.78], [-3.18, 8.95, 35.51], [-1.34, 7.67, 34.21], [-3.16, 8.95, 32.93], [-1.3, 7.68, 31.62], [-3.13, 8.97, 30.45], [-6.24, 8.31, 40.59], [-4.4, 7.04, 39.34], [-6.24, 8.31, 38.09], [-0.12, 1.3, 36.78], [-6.24, 8.31, 35.51], [-4.4, 7.04, 34.22], [-6.25, 8.31, 32.92], [-4.38, 7.05, 31.66], [-6.23, 8.28, 30.44], [6.62, 7.67, 40.59], [0.49, 14.69, 39.34], [6.62, 7.67, 38.09], [4.78, 8.95, 36.78], [6.62, 7.68, 35.51], [0.49, 14.69, 34.22], [6.59, 7.68, 32.91], [0.47, 14.69, 31.68], [6.52, 7.52, 30.3], [3.56, 7.04, 40.59], [5.39, 5.76, 39.34], [3.56, 7.04, 38.09], [1.72, 8.31, 36.78], [3.55, 7.04, 35.51], [5.39, 5.76, 34.23], [3.55, 7.03, 32.95], [5.37, 5.73, 31.7], [3.51, 6.99, 30.49], [-3.79, 12.14, 40.59], [-1.96, 10.86, 39.34], [-3.79, 12.14, 38.09], [2.33, 5.13, 36.78], [-3.79, 12.14, 35.51], [-1.95, 10.87, 34.23], [-3.79, 12.11, 32.95], [-1.95, 10.88, 31.68], [-3.8, 12.15, 30.39], [1.11, 3.21, 40.59], [-5.02, 10.22, 39.34], [1.11, 3.21, 38.09], [-0.73, 4.49, 36.78], [1.11, 3.21, 35.51], [-5.02, 10.22, 34.22], [1.09, 3.18, 32.91], [-5.01, 10.22, 31.65], [1.09, 3.2, 30.4], [-1.95, 2.57, 40.59], [-0.12, 1.3, 39.34], [-1.95, 2.57, 38.09], [4.17, 12.14, 36.78], [-1.96, 2.58, 35.51], [-0.13, 1.3, 34.2], [-1.97, 2.57, 32.89], [-0.14, 1.27, 31.6], [-2.0, 2.54, 30.35], [2.95, 10.22, 40.59], [4.78, 8.95, 39.34], [2.94, 10.22, 38.09], [1.1, 11.5, 36.78], [2.94, 10.23, 35.51], [4.77, 8.95, 34.21], [2.96, 10.24, 32.92], [4.75, 8.94, 31.6], [2.87, 10.26, 30.36], [0.5, 6.4, 40.59], [2.33, 5.12, 39.34], [0.49, 6.4, 38.09], [-1.34, 7.68, 36.78], [0.49, 6.4, 35.51], [2.32, 5.12, 34.23], [0.49, 6.39, 32.93], [2.34, 5.09, 31.72], [0.63, 6.39, 30.37], [-2.56, 5.76, 40.59], [-0.73, 4.49, 39.34], [-2.57, 5.76, 38.09], [-4.41, 7.04, 36.78], [-2.57, 5.76, 35.51], [-0.74, 4.48, 34.2], [-2.55, 5.77, 32.9], [-0.73, 4.49, 31.61], [-2.54, 5.79, 30.34]], "relaxed_positions_A": [[3.99, 5.41, 7.41], [-1.98, 11.42, 7.62], [5.97, 7.16, 7.91], [-0.0, 9.11, 7.74], [5.97, 7.31, 10.56], [3.98, 5.08, 10.44], [-3.98, 9.25, 10.5], [-1.99, 11.15, 10.61], [-3.98, 9.24, 13.29], [5.97, 7.02, 13.39], [-1.99, 11.17, 13.39], [0.0, 13.09, 13.49], [-1.99, 11.15, 16.16], [-3.98, 8.93, 16.26], [3.98, 4.79, 16.26], [5.97, 6.71, 16.36], [3.98, 4.78, 19.03], [-1.99, 10.84, 19.13], [5.97, 6.7, 19.13], [0.0, 8.62, 19.22], [5.97, 6.69, 21.89], [3.98, 4.47, 21.99], [-3.98, 8.61, 21.99], [-1.99, 10.53, 22.09], [-3.98, 8.53, 24.69], [5.98, 6.42, 24.94], [-2.0, 10.49, 24.86], [0.01, 12.46, 25.1], [-2.0, 10.29, 27.5], [-4.07, 8.14, 27.71], [-4.01, 12.3, 27.77], [5.95, 6.55, 27.93], [0.01, 5.41, 7.41], [2.0, 3.14, 7.62], [1.99, 7.16, 7.91], [-3.98, 9.11, 7.74], [1.99, 7.31, 10.56], [0.0, 5.08, 10.44], [0.0, 0.97, 10.5], [1.99, 2.87, 10.61], [0.0, 0.95, 13.29], [1.99, 7.02, 13.39], [1.99, 2.88, 13.39], [3.98, 4.8, 13.49], [1.99, 2.87, 16.16], [0.0, 0.64, 16.26], [0.0, 4.79, 16.26], [1.99, 6.71, 16.36], [0.0, 4.78, 19.03], [1.99, 2.56, 19.13], [1.99, 6.7, 19.13], [-3.98, 8.62, 19.22], [1.99, 6.69, 21.89], [0.0, 4.47, 21.99], [0.0, 0.32, 21.99], [1.99, 2.25, 22.09], [-0.02, 0.31, 24.73], [2.01, 6.36, 24.97], [2.02, 2.25, 24.81], [4.03, 4.22, 25.03], [-5.88, 10.31, 27.42], [-7.85, 8.34, 27.67], [0.17, 4.01, 27.92], [2.0, 6.18, 27.96], [0.01, 13.7, 7.41], [2.0, 11.42, 7.62], [-5.96, 7.16, 7.91], [3.98, 9.11, 7.74], [-5.97, 7.31, 10.56], [0.0, 13.37, 10.44], [0.0, 9.25, 10.5], [1.99, 11.15, 10.61], [0.0, 9.24, 13.29], [-5.97, 7.02, 13.39], [1.99, 11.17, 13.39], [-3.98, 4.8, 13.49], [1.99, 11.15, 16.16], [0.0, 8.93, 16.26], [0.0, 13.08, 16.26], [-5.97, 6.71, 16.36], [0.0, 13.06, 19.03], [1.99, 10.84, 19.13], [-5.97, 6.7, 19.13], [3.98, 8.62, 19.22], [-5.97, 6.69, 21.89], [0.0, 12.75, 21.99], [0.0, 8.61, 21.99], [1.99, 10.53, 22.09], [0.03, 8.56, 24.75], [-5.99, 6.36, 24.86], [1.95, 10.51, 24.85], [3.98, 12.43, 24.96], [1.99, 10.45, 27.88], [-0.04, 8.21, 27.76], [-0.28, 12.42, 27.87], [1.97, 14.14, 28.02], [-3.97, 5.41, 7.41], [-1.98, 3.14, 7.62], [-1.98, 7.16, 7.91], [-0.0, 0.83, 7.74], [-1.99, 7.31, 10.56], [-3.98, 5.08, 10.44], [3.98, 9.25, 10.5], [-1.99, 2.87, 10.61], [3.98, 9.24, 13.29], [-1.99, 7.02, 13.39], [-1.99, 2.88, 13.39], [0.0, 4.8, 13.49], [-1.99, 2.87, 16.16], [3.98, 8.93, 16.26], [-3.98, 4.79, 16.26], [-1.99, 6.71, 16.36], [-3.98, 4.78, 19.03], [-1.99, 2.56, 19.13], [-1.99, 6.7, 19.13], [0.0, 0.34, 19.22], [-1.99, 6.69, 21.89], [-3.98, 4.47, 21.99], [3.98, 8.61, 21.99], [-1.99, 2.25, 22.09], [4.0, 8.64, 24.79], [-1.99, 6.38, 24.88], [-1.96, 2.24, 24.77], [-0.07, 4.16, 25.13], [-2.03, 2.23, 27.96], [3.9, 8.4, 27.72], [3.93, 12.33, 27.64], [-2.15, 5.96, 28.06], [-0.33, 9.61, 40.66], [1.5, 8.33, 39.41], [-0.34, 9.61, 38.15], [-2.18, 10.89, 36.85], [-0.34, 9.61, 35.57], [1.5, 8.34, 34.26], [-0.31, 9.64, 32.97], [1.52, 8.36, 31.7], [-0.3, 9.69, 30.49], [2.11, 13.43, 40.66], [3.95, 12.16, 39.41], [2.11, 13.44, 38.15], [0.27, 14.71, 36.85], [2.11, 13.44, 35.57], [3.95, 12.17, 34.26], [2.13, 13.47, 32.95], [3.94, 12.2, 31.56], [2.1, 13.6, 30.37], [-0.95, 12.8, 40.66], [0.89, 11.52, 39.41], [-0.95, 12.8, 38.15], [5.17, 5.79, 36.85], [-0.95, 12.8, 35.57], [0.9, 11.53, 34.26], [-0.95, 12.81, 32.97], [0.93, 11.56, 31.72], [-0.91, 12.78, 30.42], [-3.4, 8.97, 40.66], [-1.56, 7.7, 39.41], [-3.4, 8.97, 38.15], [-5.24, 10.25, 36.85], [-3.4, 8.97, 35.57], [-1.56, 7.7, 34.26], [-3.39, 8.99, 32.96], [-1.55, 7.69, 31.7], [-3.38, 9.04, 30.48], [-6.46, 8.33, 40.66], [-4.62, 7.06, 39.41], [-6.46, 8.33, 38.15], [-0.34, 1.32, 36.85], [-6.46, 8.34, 35.57], [-4.62, 7.07, 34.26], [-6.47, 8.34, 32.94], [-4.6, 7.1, 31.64], [-6.48, 8.32, 30.43], [6.4, 7.7, 40.66], [0.28, 14.71, 39.41], [6.4, 7.7, 38.15], [4.56, 8.97, 36.85], [6.4, 7.7, 35.57], [0.27, 14.72, 34.27], [6.37, 7.7, 32.92], [0.24, 14.71, 31.71], [6.28, 7.39, 30.23], [3.34, 7.06, 40.66], [5.17, 5.78, 39.41], [3.34, 7.06, 38.15], [1.5, 8.34, 36.85], [3.34, 7.06, 35.57], [5.18, 5.78, 34.27], [3.35, 7.04, 32.96], [5.14, 5.71, 31.71], [3.25, 6.92, 30.42], [-4.01, 12.16, 40.66], [-2.17, 10.88, 39.41], [-4.01, 12.16, 38.15], [2.11, 5.15, 36.85], [-4.01, 12.16, 35.57], [-2.17, 10.89, 34.27], [-4.02, 12.12, 32.98], [-2.16, 10.89, 31.7], [-4.01, 12.15, 30.39], [0.89, 3.23, 40.66], [-5.23, 10.25, 39.41], [0.89, 3.23, 38.15], [-0.95, 4.51, 36.85], [0.89, 3.24, 35.57], [-5.24, 10.25, 34.26], [0.86, 3.2, 32.97], [-5.24, 10.29, 31.68], [0.87, 3.28, 30.43], [-2.17, 2.6, 40.66], [-0.34, 1.32, 39.41], [-2.17, 2.6, 38.15], [3.95, 12.16, 36.85], [-2.17, 2.6, 35.57], [-0.35, 1.32, 34.25], [-2.2, 2.59, 32.93], [-0.35, 1.33, 31.69], [-2.21, 2.54, 30.36], [2.73, 10.25, 40.66], [4.56, 8.97, 39.41], [2.72, 10.25, 38.15], [0.89, 11.52, 36.85], [2.72, 10.25, 35.57], [4.56, 8.96, 34.26], [2.76, 10.26, 32.93], [4.56, 8.9, 31.51], [2.7, 10.28, 30.36], [0.28, 6.42, 40.66], [2.11, 5.15, 39.41], [0.28, 6.42, 38.15], [-1.56, 7.7, 36.85], [0.27, 6.42, 35.57], [2.11, 5.14, 34.28], [0.27, 6.42, 32.99], [2.12, 5.12, 31.77], [0.36, 6.4, 30.53], [-2.78, 5.78, 40.66], [-0.95, 4.51, 39.41], [-2.79, 5.78, 38.15], [-4.62, 7.06, 36.85], [-2.79, 5.79, 35.57], [-0.96, 4.5, 34.26], [-2.79, 5.8, 32.95], [-0.97, 4.5, 31.67], [-2.76, 5.81, 30.37]], "largest_force_eV_per_A": 0.077}, "notes_on_the_results": {"warnings": ["The Fermi level has reached r²SCAN's own conduction band, whose carriers hold it back, so the barriers are less sure. The edges are read just behind the relaxed atoms."]}, "run_times": ["structure search with the learned potential PET-MAD and D3 (245 atoms): 326 s on 16 vCPUs (AMD EPYC).", "r²SCAN+rVV10 potentials and edges of a bulk crystal in our DFT code (4 atoms): 10 s on 16 vCPUs (AMD EPYC).", "HSE06 band edges of a bulk crystal in our DFT code (4 atoms): 7 s on 16 vCPUs (AMD EPYC).", "r²SCAN+rVV10 relaxation of a slab in our DFT code, 3 runs (117 to 245 atoms): 119 to 2,066 s each on 16 vCPUs (Intel Xeon).", "r²SCAN+rVV10 single point of a slab in our DFT code (245 atoms): 999 s on 60 vCPUs (Intel Xeon).", "r²SCAN+rVV10 single point of a slab in our DFT code, 2 runs (117 to 128 atoms): 114 to 490 s each on 16 vCPUs (Intel Xeon)."]}